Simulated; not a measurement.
{"material": "amorphous Ge₁₆Se₈₄", "family": "chalcogenide glasses", "design": {"Ge": 16, "As": 0, "Sb": 0, "Si": 0, "Ga": 0, "chalcogens": {"Se": 100}}, "nominal_atomic_percent": {"Ge": 16, "Se": 84.0}, "method": "One small cell of this glass, which a learned potential quenched from the melt. r²SCAN-D3 in the DFT code relaxed the atoms without spin, in a cell whose volume the potential had set, and HSE06 was run on the result. A gap lies between a cell's highest filled and lowest empty levels at Γ. The gap without tail states leaves about four orbitals per hundred atoms out of each band. The formation energy is from the elements' crystals, with no correction. The quench is many orders of magnitude faster than any real melt's, and the glass has no hydrogen or pores, so a deposited film may be denser or lighter. This composition may crystallise or unmix when it is really melted. In tests r²SCAN-D3 lowered the potential's resting cells by 20 to 75 meV/atom, so the potential's structures are approximate.", "check_against_measurements": "None of these values has been checked against measurements.", "atoms_in_the_cell": {"Ge": 13, "Se": 68}, "shows_crystalline_order": false, "formation_energy_ev_per_atom": -0.045, "r2scan_gap_ev": 0.835, "r2scan_gap_without_tail_states_ev": 1.755, "hse06_gap_ev": 1.239, "hse06_gap_without_tail_states_ev": 2.37, "relaxation": {"converged": true, "steps": 36, "energy_change_ev": -3.112, "largest_force_left_ev_per_angstrom": 0.052}, "structure_from_the_learned_potential": {"cubic_cell_side_angstrom": 13.765, "positions_angstrom": {"Ge": [[2.038, 12.882, 2.765], [9.658, 7.128, 12.888], [10.276, 1.995, 12.486], [11.321, 9.826, 11.222], [0.989, 8.148, 0.012], [10.132, 7.091, 2.189], [13.298, 3.304, 11.484], [8.921, 12.468, 11.916], [5.976, 10.348, 6.554], [4.219, 6.633, 0.664], [10.311, 7.888, 5.602], [6.084, 4.358, 1.489], [5.173, 7.138, 7.728]], "Se": [[9.648, 3.685, 10.923], [13.022, 9.598, 0.841], [1.281, 1.172, 3.687], [2.784, 1.938, 12.014], [12.409, 7.04, 2.927], [6.776, 10.898, 0.441], [12.276, 2.707, 13.535], [4.325, 10.822, 11.627], [8.996, 10.265, 11.032], [11.046, 6.21, 7.147], [6.47, 5.285, 8.49], [11.225, 12.621, 4.142], [6.286, 9.067, 8.515], [0.888, 1.481, 10.706], [0.995, 9.091, 6.46], [13.303, 12.38, 9.414], [4.84, 12.325, 7.332], [10.645, 13.2, 6.354], [6.954, 3.392, 13.223], [7.085, 3.381, 3.41], [9.497, 9.718, 6.908], [1.291, 0.454, 5.918], [12.338, 10.236, 9.083], [1.39, 8.623, 11.486], [5.683, 3.85, 6.782], [11.255, 1.697, 6.399], [8.545, 1.937, 0.391], [1.16, 11.74, 5.928], [5.181, 0.467, 2.283], [8.583, 12.395, 0.515], [0.293, 5.862, 0.188], [4.277, 12.344, 3.388], [13.4, 6.401, 7.048], [5.054, 7.099, 5.342], [5.301, 2.008, 4.071], [2.158, 4.006, 6.179], [1.569, 13.163, 0.454], [7.168, 13.571, 10.691], [2.921, 8.486, 1.393], [7.922, 6.561, 11.334], [10.642, 2.501, 4.274], [6.405, 6.709, 1.585], [11.571, 7.482, 11.531], [5.023, 12.246, 13.386], [0.888, 5.263, 11.743], [10.891, 13.707, 11.446], [4.537, 9.361, 4.916], [2.982, 6.883, 8.614], [0.726, 11.121, 3.587], [3.661, 3.047, 7.687], [6.57, 0.135, 7.056], [0.237, 4.144, 7.535], [8.227, 13.287, 8.603], [11.709, 3.679, 9.731], [9.361, 8.831, 0.757], [12.074, 8.884, 4.355], [12.465, 11.116, 12.896], [6.216, 8.076, 11.868], [8.026, 10.687, 5.366], [2.421, 9.151, 8.273], [2.006, 10.869, 11.898], [10.205, 0.598, 2.939], [3.697, 4.42, 1.408], [1.668, 12.238, 8.569], [4.388, 6.595, 12.043], [1.988, 1.717, 0.461], [9.968, 5.325, 0.649], [8.734, 6.925, 4.112]]}}, "structure_relaxed_by_dft": {"cubic_cell_side_angstrom": 13.765, "positions_angstrom": {"Ge": [[2.311, 12.892, 2.766], [9.495, 7.398, 13.176], [10.284, 2.12, 12.833], [11.352, 9.886, 11.283], [1.16, 8.106, 13.729], [10.191, 7.19, 2.417], [13.213, 3.377, 11.478], [8.827, 12.645, 12.022], [6.226, 9.894, 6.347], [4.245, 6.512, 0.838], [10.44, 8.134, 5.848], [6.222, 4.431, 1.827], [5.218, 6.773, 7.456]], "Se": [[9.552, 3.755, 11.268], [13.062, 9.402, 0.771], [1.656, 1.105, 3.872], [2.743, 1.726, 11.682], [12.481, 7.043, 3.076], [6.692, 10.563, 0.236], [12.395, 2.877, 13.631], [4.137, 11.391, 11.378], [9.065, 10.532, 11.0], [10.955, 6.69, 7.729], [5.847, 4.781, 8.597], [11.428, 12.964, 4.39], [6.967, 8.301, 7.945], [0.663, 1.559, 10.542], [0.814, 9.266, 6.543], [13.003, 12.142, 8.694], [5.082, 11.552, 7.659], [9.442, 0.307, 5.101], [6.873, 2.989, 13.742], [7.068, 3.396, 3.82], [9.718, 10.259, 6.739], [1.55, 0.115, 6.071], [12.348, 9.902, 9.078], [1.552, 8.571, 11.447], [4.962, 3.279, 7.008], [10.426, 2.328, 5.606], [8.791, 1.943, 0.914], [1.89, 11.476, 5.877], [5.479, 0.457, 2.281], [8.077, 12.453, 0.506], [0.763, 5.741, 0.146], [4.588, 12.32, 3.282], [13.26, 6.591, 7.74], [5.207, 6.624, 5.082], [5.123, 2.101, 3.985], [1.759, 4.45, 5.574], [1.68, 13.206, 0.512], [7.103, 0.07, 10.9], [2.958, 8.383, 1.512], [7.871, 7.097, 11.417], [11.816, 2.716, 3.64], [6.49, 6.791, 1.584], [11.377, 7.546, 11.697], [4.643, 11.628, 13.695], [0.962, 5.208, 11.622], [10.874, 0.052, 11.81], [4.553, 8.882, 4.962], [3.073, 7.01, 8.459], [1.053, 11.076, 3.536], [2.686, 3.035, 7.315], [6.193, 13.582, 7.348], [13.38, 4.626, 6.285], [8.061, 13.734, 8.72], [11.42, 3.431, 9.882], [9.552, 9.079, 1.103], [12.231, 8.901, 4.484], [12.619, 11.077, 12.968], [5.709, 7.906, 11.733], [8.088, 10.774, 5.132], [2.362, 9.252, 8.362], [1.881, 10.889, 11.709], [11.62, 0.644, 2.567], [3.833, 4.404, 1.864], [1.56, 12.24, 8.52], [4.389, 6.05, 12.275], [2.303, 1.741, 0.162], [9.84, 5.492, 0.825], [8.903, 7.02, 4.419]]}}, "run_times": ["a learned potential's quench at 0.5 K/ps in LAMMPS, 4 melts to a run, 4 runs (400 atoms): 5,649 to 5,684 s each on 4 vCPUs (AMD EPYC).", "a learned potential's quench of 6 small cells in LAMMPS (81 atoms): 181 s on 4 vCPUs (AMD EPYC).", "r²SCAN-D3 relaxation, 6 runs (81 atoms): 292 to 906 s each on 16 vCPUs (AMD EPYC, Intel Xeon).", "r²SCAN-D3 single point, 6 runs (81 atoms): 13 to 22 s each on 16 vCPUs (AMD EPYC, Intel Xeon).", "HSE06 single point, 6 runs (81 atoms): 37 to 71 s each on 16 vCPUs (AMD EPYC, Intel Xeon)."]}